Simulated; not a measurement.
{"formula": "CrAt3", "space_group": "R-3", "property": "effective masses", "method": {"name": "r²SCAN+rVV10 without spin–orbit coupling or phonons, as the bare bands' conductivity masses, averaged over each edge's carriers at 300 K", "program": "The DFT code and BoltzTraP2 26.3.1", "known_error": "We have no test on magnets, whose masses depend strongly on the functional."}, "notes": ["A carrier's mass is the harmonic mean over directions.", "The distance to the next band is the least at one k-point, among the states within 0.1 eV of the edge.", "A density-of-states mass is that of one band with both spins which would hold as many carriers.", "Spin–orbit coupling splits a degenerate valence top, and can make the holes' density-of-states mass lighter.", "The moments are held in their order, which a real crystal may have lost at 300 K. Another order, even of nearly the same energy, can halve or double a heavy mass.", "Coordinates of k are in the reciprocal axes of the conventional cell.", "The remaining notes are on the crystal's structure and ground state.", "Nearly all the compounds of At from which the hull is built are copies of like elements' compounds, so a missing competing phase is likelier than usual.", "Spin–orbit coupling, left out unless a result names it, is strong in At. In our r²SCAN tests it raised four astatides' formation energies by 0.2 eV per At atom, lowered KAtF₄'s by as much, and narrowed the astatides' gaps by up to 0.9 eV.", "Without a U, the gap in r²SCAN+rVV10 of a compound with moments on an open d shell can be several times too narrow.", "With spin–orbit coupling a gap in r²SCAN+rVV10 is usually too narrow, so it needn't be nearer the real one than the gap without.", "r²SCAN+rVV10 can choose the wrong magnetic order, or give one to a crystal that really has none."], "caution": "Some of these results are doubtful; see the notes after them.", "values": {"electron_mass_mₑ": 2.1, "electron_masses_by_direction_mₑ": {"in the ab plane": 2.8, "along c": 1.4}, "electron_density_of_states_mass_mₑ": 5.7, "effective_density_of_conduction_states_at_300_K_per_cm3": 3.4e+20, "conduction_bottom_at": "near k = (0.02, 0.31, 1.37)", "distance_to_the_next_conduction_band_of_its_spin_eV": 0.0, "distance_to_the_conduction_bottom_of_the_other_spin_eV": 1.4, "hole_mass_mₑ": 1.1, "hole_masses_by_direction_mₑ": {"in the ab plane": 0.96, "along c": 1.7}, "hole_density_of_states_mass_mₑ": 1.7, "effective_density_of_valence_states_at_300_K_per_cm3": 5.3e+19, "valence_top_at": "Γ", "distance_to_the_next_valence_band_of_its_spin_eV": 0.0, "distance_to_the_valence_top_of_the_other_spin_eV": 0.16}, "structure": {"cell": {"a": 7.114, "c": 20.324}, "sites": [["Cr", "6c", 0, 0, 0.1661], ["At", "18f", 0.0018, 0.3504, 0.4198]], "relaxed_in": "r²SCAN+rVV10", "starting_structure": "a guess, made by putting other elements into another crystal's structure, with its cell estimated from like compounds, by learned potentials and a fit to DFT's volumes"}, "ground_state": {"method": "r²SCAN+rVV10", "program": "dft", "energy_above_hull_meV_per_atom": 0, "magnetic_order": "ferromagnetic"}, "notes_on_the_results": {"notes": ["Spin–orbit coupling, which is left out, takes much of r²SCAN+rVV10's gap, so the real masses may be far from these, and even several times lighter.", "The conduction band comes within 0.02 eV of its bottom at a point near k = (0.18, −0.12, 1.31) too.", "Two bands of one spin meet at the valence top, to within 5 meV."]}, "run_times": {"this_property": ["r²SCAN+rVV10 single point with band energies, 7 runs (8 atoms, 196 k-points, spin-polarised): from 47 s (bands at 1 k-point) to 3.7 min (bands at 265 k-points) on 16 vCPUs (Intel Xeon), summing to 15 min.", "BoltzTraP2, band interpolation and Boltzmann transport (8 atoms, 10 bands, 806 irreducible k-points): 30 s on 4 vCPUs (AMD EPYC).", "Together these used 4.1 vCPU-hours."]}}